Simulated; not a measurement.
{"property": "local vibrational modes of a defect", "host": "monoclinic HfO₂", "formula": "HfO2", "defect": "Sn on a site of Hf paired with an interstitial H", "symbol": "Sn_Hf–H_i", "charge": "-1", "space_group_of_the_host": "P2_1/c", "series": ["Local modes of an interstitial H paired with another defect, in monoclinic HfO₂", "Local modes of Sn_Hf–H_i in monoclinic HfO₂, by charge", "Local modes of Sn_Hf–H_i(-1) across hosts"], "method": "Every value is calculated by DFT, and not measured, in the plane-wave PAW program VASP 6.6.1, and is in the meta-GGA r²SCAN unless it's under another method's name. The cell has 96 sites, on the lattice of r²SCAN in our DFT code, with one mean-value k-point, a cutoff of 500 eV and the PAW files H_GW, Hf_sv_GW, O_GW_new and Sn_d. Its charge has a uniform background, and its forces no correction for that. Each run began with a rough one in PBEsol, from neutral atoms, whose mismatch in charge can set off a BRMIX warning there. The form and spin that it starts from were the lowest at this charge in HSE06, in a search of many sites, shapes and spins in our DFT code, on an earlier build, in which this charge is stable for some Fermi levels. That leaves out states whose carrier spreads into the host's bands. Such a search misses a lower form in about 4% of cases. r²SCAN relaxed that start, and moved the light atom (H#1) by ±0.02 Å along three axes. The other force constants began as the perfect supercell's in r²SCAN, with guessed springs for new bonds. Those that a local mode needs were then calculated, by further moves along it, until at least 95% of it lay along calculated moves. That analysis is by our own code. To compare methods, the screened hybrid HSE06 and the GGAs PBEsol and RPBE were each set to relax the defect in that cell, and to move it there along the highest of those modes, up to three (only the highest of a degenerate set), allowing for a small change in their shape. All keep that one lattice. Each method's own would change its values. There is no dispersion term, spin–orbit coupling, temperature or zero-point expansion of the lattice.", "lab_check": "For modes of H, r²SCAN passed a check against 43 measured lines, mostly stretches, in Si, Ge, III–V and II–VI compounds and oxides. Taking the anharmonic fundamental where one is given, it was 3.3% off on average and 12% at worst, and its changes between defects in one host were 15% off, with the right sign in all 61 that were over 3%. Ten of those stretches have only a harmonic value, which was 5% too high on average. With the same anharmonic shifts, HSE06 was about 4% off (mostly too high), PBEsol 6% (mostly too low) and RPBE 3%. Over both H and heavier atoms, 45 isotope shifts were 4.6% off. Most of the measured lines were read in abstracts, reviews and tables, and no mode in a gap of the host's bands was among them.", "known_error": "In 95 defects in oxides, nitrides and other crystals with wide gaps, a cell of about twice this size changed local modes by 0.5% on average and 2.6% at most, but for one that relaxed otherwise. A 2×2×2 k-mesh changed those of about 120 defects by 0.2% on average and 3% at most. Harder PAW files at 950 eV changed 115 defects' modes by 0.5% on average and 7% at most. Moving every atom changed three defects' by at most 0.2%. A mode near a band's edge can count as local in one cell and not in another, and one can be missed if it's weakly localised, above all in a gap, or if it lies mostly on a displaced neighbour. Under 1,000 cm⁻¹ HSE06's values, which come from its forces, are now and then rough. ", "definitions": "A local mode here lies outside the perfect crystal's phonon bands (over 1% above their top, or in a gap and 2.5% clear of them), and has at least 30% of its kinetic energy on the light atoms and their neighbours. The defect's other atoms may have modes of their own, which are given apart, and only where they were calculated and lie over 2% above the bands. The point group is that of the atoms within about 3 Å of the defect, to 0.05 Å. Modes that it makes degenerate are given as one, at their mean, since the cell's shape and its k-points can split them, and can lower the point group too. Wavenumbers are harmonic unless they're called anharmonic, and are for each element's commonest isotope. Whether a mode shows in infrared absorption or Raman scattering isn't calculated. A light atom's force constants and own wavenumbers are with every other atom held, along its three principal axes, and aren't lines of a spectrum. Its quartiles are those of the wavenumbers among which its kinetic energy along that axis is shared once all atoms move. Inside the host's bands these are rough, since they rest mostly on the perfect crystal's force constants, and are no sharp lines. A small v is a vacancy.", "structure_in_r²SCAN": {"shape": "One H lies between the sites, with 3 Hf at 2.02 to 2.37 Å and 4 O at 2.13 to 2.29 Å. One Sn lies on a 7-fold site of Hf, with 7 O at 2.02 to 2.41 Å. Those two atoms are 4.14 Å apart.", "point_group": "C1", "atoms_Å": {"H#1": "0.000 0.000 0.000", "Hf#2": "0.044 -1.964 -0.450", "Hf#3": "-0.423 0.060 1.992", "O#4": "-1.773 -1.073 0.513", "O#5": "-1.163 1.637 0.741", "O#6": "1.419 -0.786 -1.426", "O#7": "0.718 -1.586 1.483", "Hf#8": "-2.133 0.471 -0.910", "Sn#9": "-2.690 2.704 1.621"}, "largest_force_left_eV/Å": 0.008}, "electrons_in_r²SCAN": {"net_spin_μB": 0, "least_gap_within_one_spin_at_the_k_point_eV": 3.56, "energies_of_other_net_spins_above_it_unrelaxed_eV": {"2 μB": 3.86}}, "top_of_the_host's_phonon_bands_in_r²SCAN": "820 cm⁻¹, from the force constants of a perfect cell of 144 sites. Those lack the long-range field of the longest longitudinal optical waves, which may lie higher, or in a gap. Without that field a gap among the optical bands can also close, and a mode in it then isn't listed.", "local_modes": [{"r²SCAN_wavenumber_cm⁻¹": 1451, "degeneracy": 1, "lies": "77% above the host's phonon bands", "shares_of_its_kinetic_energy": {"H#1": 0.97}, "moves_for_a_longest_of_1": {"H#1": "-0.71 0.21 0.67"}, "changes_of_bonds_with_those_moves": {"H#1–Hf#2": 0.37, "H#1–Hf#3": -0.81, "H#1–O#4": -0.66, "H#1–O#5": -0.8, "H#1–O#6": 1.01, "H#1–Hf#8": -0.42}, "isotopes_in_r²SCAN": [{"change": "D in place of H at H#1", "wavenumber_cm⁻¹": 1042, "shift_cm⁻¹": -408.4, "ratio_of_H's_to_D's": 1.392}], "by_method_cm⁻¹": {"r²SCAN": 1451, "HSE06": 1420, "PBEsol": 1363, "RPBE": 1440}, "methods'_range_as_%_of_their_mean": 6.2}, {"r²SCAN_wavenumber_cm⁻¹": 1366, "degeneracy": 1, "lies": "66% above the host's phonon bands", "shares_of_its_kinetic_energy": {"H#1": 0.97}, "moves_for_a_longest_of_1": {"H#1": "0.14 0.98 -0.17"}, "changes_of_bonds_with_those_moves": {"H#1–Hf#2": 0.91, "H#1–Hf#3": 0.16, "H#1–O#4": 0.67, "H#1–O#5": -0.64, "H#1–O#6": 0.16, "H#1–O#7": 0.76, "H#1–Hf#8": -0.13}, "isotopes_in_r²SCAN": [{"change": "D in place of H at H#1", "wavenumber_cm⁻¹": 985, "shift_cm⁻¹": -381.0, "ratio_of_H's_to_D's": 1.387}], "by_method_cm⁻¹": {"r²SCAN": 1366, "HSE06": 1373, "PBEsol": 1314, "RPBE": 1339}, "methods'_range_as_%_of_their_mean": 4.4}, {"r²SCAN_wavenumber_cm⁻¹": 972, "degeneracy": 1, "lies": "19% above the host's phonon bands", "shares_of_its_kinetic_energy": {"H#1": 0.75, "O#4": 0.1, "O#7": 0.08}, "moves_for_a_longest_of_1": {"H#1": "0.69 0.02 0.73", "O#4": "-0.04 -0.05 0.06", "O#7": "-0.04 0.07 -0.02"}, "changes_of_bonds_with_those_moves": {"H#1–Hf#2": 0.16, "H#1–Hf#3": -0.57, "H#1–O#4": 0.48, "H#1–O#5": 0.11, "H#1–O#7": -0.75, "H#1–Hf#8": 0.89}, "isotopes_in_r²SCAN": [{"change": "D in place of H at H#1", "no_value": "It then mixes with other modes, or no longer counts as local."}], "by_method_cm⁻¹": {"r²SCAN": 972, "HSE06": 969, "PBEsol": 923, "RPBE": 944}, "methods'_range_as_%_of_their_mean": 5.2}], "light_atoms_in_r²SCAN": [{"atom": "H#1", "neighbours_Å": {"Hf#2": 2.015, "Hf#3": 2.037, "O#4": 2.135, "O#5": 2.14, "O#6": 2.16, "O#7": 2.287, "Hf#8": 2.366}, "principal_axes": [{"axis": "0.71 -0.19 -0.68", "force_constant_eV/Å²": 7.62, "own_wavenumber_cm⁻¹": 1434, "quartiles_cm⁻¹": [1450, 1450, 1450]}, {"axis": "0.12 0.98 -0.15", "force_constant_eV/Å²": 6.73, "own_wavenumber_cm⁻¹": 1347, "quartiles_cm⁻¹": [1370, 1370, 1370]}, {"axis": "-0.70 -0.03 -0.72", "force_constant_eV/Å²": 2.89, "own_wavenumber_cm⁻¹": 883, "quartiles_cm⁻¹": [790, 970, 970]}], "harmonic_zero_point_energy_saved_by_D_meV": 65}], "bonds_by_method_Å": {"mean from H#1 to Hf#2 and Hf#3": {"r²SCAN": 2.026, "HSE06": 2.052, "PBEsol": 2.064, "RPBE": 2.027}}, "host_crystal": {"primitive_cell_Å": ["5.1136 0.0000 -0.0068", "0.0000 5.1816 0.0000", "-0.8647 0.0000 5.2237"], "supercell_matrices": {"96 sites": [[0, 0, -2], [2, 0, 1], [-1, -2, 0]]}}, "run_times": ["r²SCAN relaxation, force constants and local modes, in VASP, in the small cell (97 atoms): 2,645 s on 16 vCPUs (AMD EPYC).", "HSE06 relaxation and displacements, in VASP, in the small cell (97 atoms): 5,741 s on 32 vCPUs (AMD EPYC).", "PBEsol relaxation and displacements, in VASP, in the small cell (97 atoms): 1,099 s on 16 vCPUs (AMD EPYC).", "RPBE relaxation and displacements, in VASP, in the small cell (97 atoms): 1,046 s on 16 vCPUs (Intel Xeon).", "r²SCAN single point at another spin, in VASP, in the small cell (97 atoms): 288 s on 32 vCPUs (Intel Xeon)."]}